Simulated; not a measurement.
{"title": "Sn dissolved in ordered Ta₄N₃", "series": ["Guests in ordered Ta₄N₃, between the sites", "Guests in ordered Ta₄N₃, on the N site", "Guests in ordered Ta₄N₃, on the Ta site", "Sn in conducting nitrides, between the sites", "Sn in conducting nitrides, on a metal's site", "Sn in conducting nitrides, on a non-metal's site"], "method": "Plane-wave PAW DFT in our DFT code, in a neutral periodic cell of the ideal crystal, of fixed size, at 0 K, with no zero-point energy or spin–orbit coupling. The learned potential PET-MAD-S 1.6 proposed starting structures, and gives none of the values. r²SCAN relaxed them with quicker settings: a 2×2×2 k-mesh, a smearing of 0.2 eV, coarser grids, larger cores for a host's late metals, and plane waves that fade out around 390 eV. r²SCAN's energies are single points at those structures, on a 6×6×6 mesh (interpolated from a coarser one) with that cutoff at 510 eV and a search for lower electronic and magnetic states, and are extrapolated from a smearing of 0.1 eV to none. PBEsol, RPBE and optB86b-vdW gave single points on the coarse mesh, with spin only where r²SCAN has moments and with those structures stretched to each one's own lattice, and take r²SCAN's correction for the mesh. Tantalum has 13 valence electrons.", "definitions": "A solution energy is that of putting one guest atom in the crystal, and is positive where that costs energy. The guest comes from white (β) Sn. A removed host atom joins its own pure element (body-centred cubic Ta; N₂ gas), so energies for different sites aren't for one equilibrium. A relaxation volume is by how much the defect would swell the crystal at a fixed shape (which the bulk modulus also assumes), from the cell's pressure. The strain energy is roughly what that swelling would take off the solution energy, and hasn't been taken off.", "known_errors": "These solution energies haven't been checked against measurements. In tests, a final mesh 1.6 times as dense moved 9 solution energies by 0.03 eV on average (0.9% of their size, and 0.06 eV at most). Cells of twice the size moved 15 solution energies by 0.05 eV on average (1.4% of their size, and 0.19 eV at most). VASP in our DFT code's place moved 9 solution energies by 0.01 eV on average (0.3% of their size, and 0.03 eV at most).", "host": {"name": "ordered Ta₄N₃", "structure": "Nb₄N₃ type, which is rock salt with ordered vacancies on a quarter of the nitrogen sites", "space_group": "I4/mmm (139)", "r²SCAN lattice constants, Å": [4.381, 4.381, 8.578], "r²SCAN bulk modulus, GPa": 324, "supercell": "112 sites, at least 12.26 Å from their images", "formation energy, eV per atom": {"r²SCAN": -1.06, "PBEsol": -1.1, "RPBE": -0.75, "optB86b-vdW": -1.09}, "r²SCAN mean Bader charges, e": {"Ta": 1.41, "N": -1.89}}, "sites": {"on the Ta site": {"solution energy, eV": {"against pure Ta": {"r²SCAN": 4.42, "PBEsol": 4.46, "RPBE": 4.2, "optB86b-vdW": 4.38}}, "agreement": "r²SCAN, PBEsol, RPBE and optB86b-vdW put it from 4.20 to 4.46 eV, a spread of 6% of r²SCAN's value.", "in r²SCAN": {"guest's nearest atoms' distances, Å": {"N": [2.33, 2.33, 2.33, 2.33, 2.97], "Ta": [2.72, 2.72, 2.72, 2.72]}, "guest's Bader charge, e": 0.91, "guest's Bader volume, Å³": 14.2, "guest's moment, μB": 0.0, "relaxation volume, Å³": 5.2, "those distances in the perfect crystal, Å": {"N": [2.2, 2.2, 2.2, 2.2, 2.3]}, "guest's distance from the site, Å": 0.62, "largest move of a host atom, Å": 0.14, "strain energy of the fixed cell, eV": 0.02, "atoms around the guest (x y z from it, Å)": "N 2.19 0.00 0.79; N 0.00 -2.19 0.79; N -2.19 0.00 0.79; N 0.00 2.19 0.79; Ta -2.32 0.00 -1.42; Ta 0.00 2.32 -1.42; Ta 0.00 -2.32 -1.42; Ta 2.32 0.00 -1.42; N 0.00 0.00 2.97; Ta 2.21 2.21 0.93; Ta 2.21 -2.21 0.93; Ta -2.21 2.21 0.93; Ta -2.21 -2.21 0.93; Ta 0.00 0.00 -3.36; N 2.20 -2.20 -1.38; N 2.20 2.20 -1.38; N -2.20 -2.20 -1.38; N -2.20 2.20 -1.38", "each Wyckoff site's energy over the lowest, with the quicker settings, eV": [["4c", 0.06], ["4e", 0.0]]}}, "on the N site": {"solution energy, eV": {"against pure N": {"r²SCAN": 10.5, "PBEsol": 10.56, "RPBE": 9.55, "optB86b-vdW": 10.35}}, "agreement": "r²SCAN, PBEsol, RPBE and optB86b-vdW put it from 9.55 to 10.56 eV, a spread of 10% of r²SCAN's value.", "in r²SCAN": {"guest's nearest atoms' distances, Å": {"Ta": [2.5, 2.5, 2.5, 2.5, 2.57, 2.57], "N": [3.1, 3.1, 3.1, 3.1, 3.1, 3.1, 3.1, 3.1]}, "guest's Bader charge, e": -1.06, "guest's Bader volume, Å³": 18.9, "guest's moment, μB": 0.0, "relaxation volume, Å³": 21.3, "those distances in the perfect crystal, Å": {"Ta": [2.19, 2.19, 2.19, 2.19, 2.3, 2.3]}, "guest's distance from the site, Å": 0.0, "largest move of a host atom, Å": 0.31, "strain energy of the fixed cell, eV": 0.35, "atoms around the guest (x y z from it, Å)": "Ta 0.00 -2.50 0.00; Ta -2.50 0.00 0.00; Ta 0.00 2.50 0.00; Ta 2.50 0.00 0.00; Ta 0.00 0.00 -2.57; Ta 0.00 0.00 2.57; N -2.21 0.00 -2.17; N 0.00 2.22 -2.17; N 0.00 -2.22 -2.17; N 2.22 0.00 -2.17; N 0.00 -2.21 2.17; N -2.22 0.00 2.17; N 2.22 0.00 2.17; N 0.00 2.22 2.17", "each Wyckoff site's energy over the lowest, with the quicker settings, eV": [["2a", 0.0], ["4d", 1.83]]}}, "added, as an interstitial": {"solution energy, eV": {"r²SCAN": 8.7, "PBEsol": 8.33, "RPBE": 8.32, "optB86b-vdW": 8.22}, "agreement": "r²SCAN, PBEsol, RPBE and optB86b-vdW put it from 8.22 to 8.70 eV, a spread of 6% of r²SCAN's value.", "in r²SCAN": {"form": "The guest lies off the sites, 1.99 Å from the nearest.", "guest's nearest atoms' distances, Å": {"Ta": [2.49, 2.49, 2.51, 2.54, 2.54, 2.55], "N": [3.01, 3.01, 3.07, 3.07, 3.07, 3.07, 3.07, 3.08, 3.18, 3.18, 3.19, 3.19]}, "guest's Bader charge, e": -0.7, "guest's Bader volume, Å³": 17.7, "guest's moment, μB": 0.0, "relaxation volume, Å³": 22.6, "atoms around the guest (x y z from it, Å)": "Ta 0.29 0.00 -2.48; Ta 0.29 0.00 2.48; Ta -2.51 0.00 0.00; Ta 0.08 2.54 0.00; Ta 0.08 -2.54 0.00; Ta 2.55 0.00 0.00; N -2.10 0.00 -2.15; N -2.10 0.00 2.16; N -2.14 2.20 0.00; N -2.14 -2.20 0.00; N 0.08 2.20 -2.15; N 0.08 -2.20 2.15; N 0.08 2.20 2.15; N 0.08 -2.20 -2.15; N 2.28 2.21 0.00; N 2.28 -2.21 0.00; N 2.37 0.00 -2.14; N 2.37 0.00 2.14", "strain energy of the fixed cell, eV": 0.39}}}, "notes_on_the_results": {"doubts": ["In r²SCAN this ideal crystal would gain by forming vacancies at any chemical potentials, so a real one probably differs from it, and nothing is given for an equilibrium."]}, "run_times": ["r²SCAN relaxation of the perfect supercell, in our DFT code (112 atoms): 73 s on 16 vCPUs (AMD EPYC).", "r²SCAN single points at the full cutoff, on the fine mesh with a search for lower electronic states, and on the coarse mesh, in our DFT code (112 atoms): 1,028 s on 16 vCPUs (AMD EPYC).", "single points in PBEsol, RPBE, optB86b-vdW, in our DFT code (112 atoms): 108 s on 8 vCPUs (AMD EPYC).", "relaxations of a reference crystal or molecule in each functional, in our DFT code, 8 runs (1 to 7 atoms): 5 to 128 s each on 8 vCPUs (AMD EPYC).", "a search for single sites' forms with the learned potential PET-MAD-S 1.6, which only proposes structures, 2 runs (112 atoms): 437 to 724 s each on 4 vCPUs (AMD EPYC).", "r²SCAN relaxations of one site, in our DFT code, 2 runs (112 atoms): 155 to 547 s each on 8 vCPUs (AMD EPYC).", "r²SCAN single points at the full cutoff, on the fine mesh with a search for lower electronic states, and on the coarse mesh, in our DFT code, 8 runs (112 to 113 atoms): 43 to 54 s each on one H100.", "single points in PBEsol, RPBE, optB86b-vdW, in our DFT code, 3 runs (112 to 113 atoms): 11 to 40 s each on one H100.", "a search for forms and paths with the learned potential PET-MAD-S 1.6, which only proposes structures, 2 runs (113 atoms): 2,557 to 3,513 s each on 8 vCPUs (AMD EPYC, Intel Xeon).", "a stretch of the search for the lowest path, which is many r²SCAN relaxations and elastic bands, in our DFT code, 3 runs (113 atoms): 444 to 646 s each on one H100.", "a search for forms and paths with the learned potential PET-OMat-S 1.0, which only proposes structures (113 atoms): 2,422 s on 8 vCPUs (Intel Xeon)."]}